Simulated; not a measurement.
{"reaction": "Pt(PF3)3 + NH3 → PtH(NH2)(PF3)3", "what": "Oxidative addition in the gas: the metal inserts into the N–H bond of NH3.", "about": "One reaction of two uncharged molecules in the gas. The first is a precursor for atomic layer or chemical vapour deposition, a fragment of one or the product of its earlier exchanges, and the other a co-reactant, etchant, by-product or radical that it may meet. Such reactions run where doses overlap, and are only analogues of those on a surface. The reaction was listed by rule, so the same pair may react faster in another way, and its molecules may never have been made. Each is taken as a monomer, though some, such as BH3 and many of Al's, dimerise. Formulas show which atoms are joined, and no multiple bonds.", "method": {"program": "PySCF 2.15.1, in Gaussian basis sets with density fitting. Elements beyond Kr have scalar-relativistic core potentials, and lighter ones no relativity.", "search": "The learned potential OrbMol-v2 searched each molecule's shapes, conformers and spins. It sought the path from random guesses with the bonds half made, and by drawing the free molecules together, and followed each saddle down on both sides. Isomers of one complex are taken to interconvert freely.", "structures": "The lowest few forms of each molecule and the lowest path's saddles were relaxed in ωB97X-D3(BJ), in def2-TZVP with def2-SVP on C and H. So were that path's intermediates, and the reactants' complex and the deepest one where the potential binds them by over 34 kJ/mol, in one whole spin. That functional also gave the harmonic vibrations (by finite differences), the dipoles, the Mayer bond orders and the Hirshfeld charges, whose free atoms are spherical, spin-restricted Hartree–Fock ones."}, "no_result": "No minimum was found in which PtH(NH2)(PF3)3 stays as it's written. In ωB97X-D3(BJ) the lowest of its 2 starts relaxed to a form in which a new P–N bond has formed. So no path was sought.", "run_times": ["search over shapes, conformers and spins, with the learned potential OrbMol-v2, 3 runs (4 to 17 atoms): 12 to 103 s each on 4 vCPUs (AMD EPYC).", "ωB97X-D3(BJ) relaxations and vibrations, and single points in four functionals, in PySCF, 2 runs (13 to 17 atoms): 1,289 to 3,445 s each on 32 vCPUs (AMD EPYC).", "ωB97X-D3(BJ) relaxations and vibrations, and single points in four functionals, in PySCF (4 atoms): 16 s on 4 vCPUs (AMD EPYC)."]}